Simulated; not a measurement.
{"property": "how strain changes a point defect's energies", "host": "α-Al2O3", "formula": "Al2O3", "defect": "F on a site of O paired with Ga on a site of Al", "symbol": "F_O–Ga_Al", "method": "Plane-wave PAW DFT, in a supercell of 190 sites with one k-point away from Γ, Gaussian smearing of 0.01 eV and no symmetry, at 0 K and without vibrations, dispersion or spin–orbit coupling. Each charge starts from its own lowest site, structure and spin, which a search of many sites, rebonded shapes and random moves had found in r²SCAN and HSE06, without strain and with an older build. HSE06 relaxed the atoms to 0.005 eV/Å without strain, and to 0.01 at each strain of the series. DD-r²SCAN and r²SCAN each moved the atoms again, without strain. Each method has its own lattice and elastic constants, and its cutoff's middle is 510 eV in HSE06, 570 eV in DD-r²SCAN and 570 eV in r²SCAN. DD-r²SCAN is a dielectric-dependent global hybrid on r²SCAN, whose 32.2% of exact exchange is the inverse of r²SCAN's optical permittivity. G₀W₀ gives only the slope of the host's gap, on r²SCAN's orbitals and lattice and among 4×4×4 k-points. Each relaxed cell was searched for lower electronic states. A strained one starts from the unstrained structure and magnetic order, so another form may come lower under strain. Dipoles come from the stress less the perfect supercell's, averaged over the defect's own symmetry. Charged formation energies have Kumagai and Oba's correction, with r²SCAN's static permittivity and its slope in the strain. Their dipoles take the band edge's own slope, in place of the program's estimated offset.", "known_error": "Against measurements, and as a share of their mean size, HSE06 missed the volumes of 12 dopants in Si, Ge, GaAs and diamond by 20% on average, the pressure shifts of 16 levels in Si, Ge, GaAs and InP by 19%, and the traceless dipoles of 6 defects in Si and diamond by 26%, with every clear sign right. Most of those levels' shifts are largely the band's own. No other host was checked, and so no oxide or nitride.", "definitions": "Strain and stress are positive in tension. The conventional cell's a lies along x and its b in the plane of x and y, and tensors are listed as xx, yy, zz, yz, xz and xy. The elastic dipole is minus the formation energy's slope in the strain, with the atoms' chemical potentials fixed. The relaxation volume is that energy's slope in the pressure, where 1 Å³ is 6.24 meV/GPa. It's the crystal's change of volume at a fixed number of sites. An atom's listed neighbours are only its nearest, and may leave out bonds that are over about a tenth longer. A charged defect's values depend on where its electrons go, and have the Fermi level tied to the valence band's top unless they name the conduction band. Where a strain splits either edge, dipoles and slopes take its mean, while the series takes the highest valence state and the lowest conduction one. Under biaxial strain the crystal is a film on the named plane with a free face, and under uniaxial stress a bar along the named direction with free sides, both by linear elasticity. Slopes are for the printed orientation under each equivalent plane or direction. The series takes at each sign the one that lowers the energy most, as if the defect could turn. Each charge is oriented and turned by itself, so the difference of two charges' printed slopes needn't be a level's. The values hold only for the printed form and its copies under the host's symmetry. Any form on an unlike site or along an unlike bond wasn't strained, though it can lie close in energy and have slopes of the other sign.", "notes": [], "host_crystal": {"space_group": "R-3c", "a_b_c_Å": {"HSE06": [4.753, 4.753, 12.98], "DD-r²SCAN": [4.719, 4.719, 12.89], "r²SCAN": [4.759, 4.759, 12.996]}, "volume_per_atom_Å3": {"HSE06": 8.46, "DD-r²SCAN": 8.29, "r²SCAN": 8.5}, "bulk_modulus_GPa": {"HSE06": 258, "DD-r²SCAN": 277, "r²SCAN": 255}, "elastic_constants_in_HSE06_GPa": {"C11": 500, "C12": 166, "C13": 121, "C14": 21, "C24": -21, "C33": 503, "C44": 150, "C56": 21, "C66": 167}, "band_gap_eV": {"HSE06": 8.17, "DD-r²SCAN": 10.51, "r²SCAN": 7.15}, "gap_under_pressure_meV_per_GPa": {"HSE06": 51.3, "DD-r²SCAN": 50.2, "r²SCAN": 49.6, "G₀W₀": 56.8}, "dipole_to_add_per_unit_charge_for_the_conduction_band_in_HSE06_eV": [17.6, 17.6, 5.3, 0.0, 0.0, 0.0]}, "states": [{"charge": 1, "net_spin_μB": 0, "structure_in_HSE06": {"point_group_within_0.1_Å": "1", "in_words": "One Ga has 5 O at 1.83 to 2.05 Å, and lies 0.17 Å from a site of Al, which in the perfect crystal has 6 neighbours at a mean 1.91 Å. One F has 2 Al at 1.91 to 1.93 Å, 1 Al at 2.18 Å and 1 Ga at 2.27 Å, and lies 0.17 Å from a site of O, which in the perfect crystal has 4 neighbours at a mean 1.91 Å.", "nearest_atoms_Å": ["F 0.85 0.00 -0.75", "Ga -0.85 0.00 0.75", "O -2.53 -0.10 1.48", "O 0.01 1.52 1.43", "O 0.20 -1.40 1.44", "Al 1.69 1.47 -1.64", "Al 1.70 -1.46 0.20", "O -1.47 -1.23 -0.73", "O -1.45 1.26 -0.75", "Al -0.85 0.02 -2.11"]}, "Bader_charges_and_volumes_in_HSE06": "Ga +2.03 e and 6.8 Å³; F -0.93 e and 10.5 Å³; the perfect host's Al +2.59 e and 3.1 Å³; the perfect host's O -1.72 e and 12.0 Å³", "elastic_dipole_eV": {"HSE06": [6.5, 2.7, 11.7, -1.5, -0.3, 0.1], "DD-r²SCAN": [6.3, 2.5, 11.7, -1.5, -0.3, 0.1], "r²SCAN": [6.3, 2.6, 11.6, -1.5, -0.3, 0.1]}, "relaxation_volume_Å3": {"HSE06": 4.4, "DD-r²SCAN": 4.0, "r²SCAN": 4.4}, "relaxation_volume_with_the_Fermi_level_at_the_conduction_band_Å3": {"HSE06": 12.6, "DD-r²SCAN": 12.1, "r²SCAN": 12.4}, "slopes_of_the_formation_energy": {"meV_per_%_of_biaxial_strain": {"(0 0 1)": {"HSE06": -36, "DD-r²SCAN": -32, "r²SCAN": -34}}, "meV_per_%_of_strain_under_uniaxial_stress": {"[1 0 0]": {"HSE06": -40, "DD-r²SCAN": -39, "r²SCAN": -39}, "[0 1 0]": {"HSE06": 2, "DD-r²SCAN": 4, "r²SCAN": 2}, "[1 1 0]": {"HSE06": 0, "DD-r²SCAN": 2, "r²SCAN": 0}}}}, {"charge": -1, "net_spin_μB": 0, "structure_in_HSE06": {"point_group_within_0.1_Å": "1", "in_words": "One Ga has 2 O at 2.01 Å, 1 F at 2.31 Å and 1 O at 2.33 Å, and lies 0.41 Å from a site of Al, which in the perfect crystal has 6 neighbours at a mean 1.91 Å. One F has 3 Al at 1.77 to 2.04 Å, and lies 0.60 Å from a site of O, which in the perfect crystal has 4 neighbours at a mean 1.91 Å. The host's other largest moves are O by 0.33 Å and O by 0.32 Å.", "nearest_atoms_Å": ["Ga 0.57 -0.97 0.25", "F -0.57 0.97 -0.25", "Al 0.66 1.92 -1.10", "Al -1.88 0.49 -1.54", "O -0.26 -2.75 -0.20", "O 2.53 -0.87 -0.19", "Al -1.83 0.36 1.25", "O 1.30 -2.27 2.04"]}, "Bader_charges_and_volumes_in_HSE06": "Ga +0.86 e and 12.5 Å³; F -0.99 e and 9.4 Å³", "elastic_dipole_eV": {"HSE06": [27.9, 29.2, 13.2, -2.1, -1.1, -1.2], "DD-r²SCAN": [28.5, 30.3, 13.5, -2.3, -0.9, -1.7], "r²SCAN": [27.3, 28.8, 12.8, -2.2, -1.0, -1.3]}, "relaxation_volume_Å3": {"HSE06": 14.4, "DD-r²SCAN": 13.8, "r²SCAN": 14.2}, "relaxation_volume_with_the_Fermi_level_at_the_conduction_band_Å3": {"HSE06": 6.1, "DD-r²SCAN": 5.7, "r²SCAN": 6.2}, "slopes_of_the_formation_energy": {"meV_per_%_of_biaxial_strain": {"(0 0 1)": {"HSE06": -507, "DD-r²SCAN": -523, "r²SCAN": -500}}, "meV_per_%_of_strain_under_uniaxial_stress": {"[1 0 0]": {"HSE06": -173, "DD-r²SCAN": -177, "r²SCAN": -171}, "[0 1 0]": {"HSE06": -192, "DD-r²SCAN": -206, "r²SCAN": -192}, "[1 1 0]": {"HSE06": -169, "DD-r²SCAN": -171, "r²SCAN": -166}}}}], "levels": [{"transition": "(+1/-1)", "notes": ["These charges' lowest forms are different centres, on unlike sites, along unlike axes or with their parts exchanged. So this level and its shifts hold only if the defect can move from one to the other."], "above_the_valence_band_eV": {"HSE06": 6.58, "DD-r²SCAN": 7.98, "r²SCAN": 5.75}, "growth_of_its_distance_from_the_valence_band_meV_per_GPa": {"HSE06": 31, "DD-r²SCAN": 30, "r²SCAN": 31}, "growth_of_its_distance_from_the_conduction_band_meV_per_GPa": {"HSE06": 20, "DD-r²SCAN": 20, "r²SCAN": 19}}], "agreement_of_the_methods": "Each of the defect's volumes and slopes has 3 methods. Of the 12 that aren't close to zero, they agree on every sign, and their range is a median 4% of the largest size. They agree on the order of the charges' volumes.", "series_in_HSE06": {"hydrostatic_pressure": {"volume_change_%": [-1.5, 0.0, 1.5], "pressure_GPa": [3.99, 0.0, -3.74], "band_gap_eV": [8.369, 8.17, 7.973], "charge_+1": {"change_in_formation_energy_meV": [108, 0, -106], "the_same_at_the_conduction_band_meV": [307, 0, -303], "mean_distance_from_Ga_to_its_5_nearest_O_Å": [1.922, 1.93, 1.939], "mean_distance_from_F_to_its_2_nearest_Al_Å": [1.913, 1.924, 1.934]}, "charge_-1": {"change_in_formation_energy_meV": [343, 0, -346], "mean_distance_from_Ga_to_its_2_nearest_O_Å": [1.999, 2.013, 2.027], "mean_distance_from_F_to_its_2_nearest_Al_Å": [1.841, 1.838, 1.836]}, "(+1/-1)_between_different_centres_above_the_valence_band_eV": [6.7, 6.583, 6.463]}, "biaxial_strain_on_(0 0 1)": {"strain_%": [-2.0, -1.0, 0.0, 1.0, 2.0], "stress_GPa": [-13.01, -6.29, 0.0, 5.88, 11.37], "volume_change_per_unit_strain": 1.52, "band_gap_eV": [8.594, 8.408, 8.17, 7.843, 7.519], "rise_of_the_valence_top_beyond_its_mean_slope_meV": [222, 88, 0, -2, -6], "charge_+1": {"change_in_formation_energy_meV": [291, 123, 0, -38, -80], "the_same_at_the_conduction_band_meV": [715, 361, 0, -365, -731], "mean_distance_from_Ga_to_its_5_nearest_O_Å": [1.911, 1.921, 1.93, 1.94, 1.95], "mean_distance_from_F_to_its_2_nearest_Al_Å": [1.903, 1.913, 1.924, 1.935, 1.946]}, "charge_-1": {"change_in_formation_energy_meV": [693, 411, 0, -510, -1020], "mean_distance_from_Ga_to_its_2_nearest_O_Å": [1.973, 1.994, 2.013, 2.031, 2.05], "mean_distance_from_F_to_its_2_nearest_Al_Å": [1.735, 1.795, 1.838, 1.861, 1.878]}, "(+1/-1)_between_different_centres_above_the_valence_band_eV": [6.783, 6.726, 6.583, 6.347, 6.113]}, "uniaxial_stress_along_[1 0 0]_unless_another_is_named": {"strain_%": [-1.0, 0.0, 1.0], "stress_GPa": [-4.3, 0.0, 4.23], "volume_change_per_unit_strain": 0.53, "band_gap_eV": [8.242, 8.17, 8.053], "rise_of_the_valence_top_beyond_its_mean_slope_meV": [40, 0, 0], "charge_+1": {"direction": ["[0 1 0]", null, "[1 0 0]"], "change_in_formation_energy_meV": [38, 0, -42], "the_same_at_the_conduction_band_meV": [110, 0, -159], "mean_distance_from_Ga_to_its_5_nearest_O_Å": [1.925, 1.93, 1.933], "mean_distance_from_F_to_its_2_nearest_Al_Å": [1.915, 1.924, 1.916]}, "charge_-1": {"direction": ["[1 1 0]", null, "[0 1 0]"], "change_in_formation_energy_meV": [122, 0, -194], "mean_distance_from_Ga_to_its_2_nearest_O_Å": [2.0, 2.013, 2.01], "mean_distance_from_F_to_its_2_nearest_Al_Å": [1.832, 1.838, 1.844]}, "(+1/-1)_between_different_centres_above_the_valence_band_eV": [6.625, 6.583, 6.506]}}, "run_times": ["HSE06 relaxation and search for lower states of the perfect supercell, in the DFT code (190 atoms): 35 s on one H200.", "HSE06 relaxation and search for lower states, in the DFT code, 2 runs (190 atoms): 26 s each on one H100.", "HSE06 relaxations and searches for lower states under strain of the perfect supercell, in the DFT code (190 atoms): 43 s on one H100.", "HSE06 relaxations and searches for lower states under strain of the perfect supercell, in the DFT code, 4 runs (190 atoms): 38 to 74 s each on one H200.", "HSE06 relaxations and searches for lower states under strain, in the DFT code, 2 runs (190 atoms): 148 to 205 s each on one H100.", "DD-r²SCAN relaxation and search for lower states of the perfect supercell, in the DFT code (190 atoms): 36 s on one H200.", "DD-r²SCAN relaxation and search for lower states, in the DFT code, 2 runs (190 atoms): 38 to 41 s each on one H100.", "r²SCAN relaxation and search for lower states of the perfect supercell, in the DFT code (190 atoms): 118 s on 8 vCPUs (AMD EPYC).", "r²SCAN relaxation and search for lower states, in the DFT code, 2 runs (190 atoms): 136 to 141 s each on 8 vCPUs (AMD EPYC 9755)."]}